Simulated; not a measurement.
{"formula": "MgHg(SO4)2", "space_group": "C2/m", "property": "effective masses", "method": {"name": "r²SCAN without spin–orbit coupling or phonons, as the bare bands' conductivity masses, averaged over each edge's carriers at 300 K", "program": "Our DFT code and BoltzTraP2 26.3.1", "known_error": "In our tests against HSE06 with spin–orbit coupling, r²SCAN's mean masses were 8% off for the electrons of 12 semiconductors and 13% off for the holes of nine, which were mostly too light."}, "notes": ["A carrier's mass is the harmonic mean over directions.", "The distance to the next band is the least at one k-point, among the states within 0.1 eV of the edge.", "Coordinates of k are in the reciprocal axes of the conventional cell.", "The remaining notes are on the crystal's structure and ground state.", "The gap in r²SCAN is typically 20 to 30% too narrow, by our tests."], "structure": {"cell": {"a": 8.257, "b": 5.309, "c": 7.177, "beta": 96.14}, "sites": [["Mg", "2a", 0, 0, 0], ["Hg", "2c", 0, 0, 0.5], ["S", "4i", 0.3379, 0, 0.7768], ["O", "4i", 0.2247, 0, 0.918], ["O", "4i", 0.252, 0, 0.5808], ["O", "8j", 0.0583, 0.2723, 0.2071]], "relaxed_in": "r²SCAN", "starting_structure": "a guess, made by putting other elements into another crystal's structure, and relaxing or resizing it with learned potentials"}, "values": {"electron_mass_mₑ": 0.93, "electron_masses_by_direction_mₑ": {"at 13° from [101]": 0.76, "along b": 0.93, "at 21° from [10−1]": 1.2}, "electron_density_of_states_mass_mₑ": 0.9, "effective_density_of_conduction_states_at_300_K_per_cm3": 2.1e+19, "conduction_bottom_at": "Γ", "distance_to_the_next_conduction_band_eV": 4.09, "hole_mass_mₑ": 2.2, "hole_masses_by_direction_mₑ": {"at 4° from [101]": 1.6, "along b": 2.1, "at 4° from [10−1]": 4.0}, "hole_density_of_states_mass_mₑ": 2.3, "effective_density_of_valence_states_at_300_K_per_cm3": 8.9e+19, "valence_top_at": "zone-boundary point k = (1, 0, 0)", "distance_to_the_next_valence_band_eV": 0.22}, "ground_state": {"method": "r²SCAN", "program": "our DFT code", "energy_above_hull_meV_per_atom": 0, "magnetic_order": "none"}, "repeats": [{"of": "a calculation of effective masses", "report": ["Carrier masses, on the structure that our DFT code relaxed, by BoltzTraP2 on VASP's bands in r²SCAN without spin–orbit coupling, whose gap is 3.28 eV. They are averaged over the carriers in all of a band edge's valleys at 300 K, with one relaxation time. Below, k is in the reciprocal axes of the conventional cell.", "Electrons, whose edge lies at Γ: 0.76 mₑ at 13° from [101], 0.93 along b and 1.18 at 21° from [10−1], with a harmonic mean of 0.93. Their density-of-states mass, with all bands and valleys, is 0.90 mₑ. At the edge's own wavevector, the next band lies 4.46 eV higher. Among the states within 0.1 eV of the edge, that vertical distance falls to about 4.09 eV.", "Holes, whose edge lies at the zone-boundary point k = (1, 0, 0): 1.62 mₑ at 4° from [101], 2.07 along b and 3.99 at 4° from [10−1], with a harmonic mean of 2.22. Their density-of-states mass, with all bands and valleys, is 2.30 mₑ. At the edge's own wavevector, the next band lies 0.42 eV lower. Among the states within 0.1 eV of the edge, that vertical distance falls to about 0.22 eV.", "Each run chooses its own uniform k-mesh, which here has 360 points, so part of any difference from another run may be the mesh's."], "run_times": {"this_calculation": ["BoltzTraP2, band interpolation and Boltzmann transport (12 atoms, 4 bands, 603 irreducible k-points): 7 s on 4 vCPUs (AMD EPYC)."]}}], "run_times": {"this_property": ["Our DFT code, r²SCAN single point with band energies (12 atoms, 64 k-points, bands at 101 k-points): 24 s on 4 vCPUs (Intel Xeon).", "Our DFT code, r²SCAN single point with band energies, 4 runs (12 atoms, 64 k-points): from 7 s to 9 s (both of those: bands at 320 k-points) on 16 vCPUs (AMD EPYC), summing to 32 s.", "BoltzTraP2, band interpolation and Boltzmann transport (12 atoms, 4 bands, 603 irreducible k-points): 12 s on 4 vCPUs (AMD EPYC).", "Together these used 11 vCPU-minutes."]}}